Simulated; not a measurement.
{"series": "The Σ83 (735)[11-2] symmetric tilt boundary in CsCl type crystals", "what_changes": "the crystal", "about": "These values are gathered from the members' own records, and the series may have further members that aren't given here. A pair of members is compared in the methods that have both. The methods disagree on it if two put it in opposite orders, each by more than any stated margin, and it's otherwise too close to tell if one is within that margin. Signs are counted likewise. A percentage is null where the mean size is within the margin. Agreement between methods doesn't show that they're right.", "quantities": [{"quantity": "the boundary's energy, in J/m²", "methods_and_checks": ["DFT at 0 K in the DFT code, on the lowest form that a search with potentials found, but for any that was set aside. r²SCAN relaxed it, and PBEsol and RPBE are single points, scaled to their own bulk volumes. The boundary has the crystal's own composition. The parted faces keep the boundary's repeat, with no larger reconstruction, and may keep part of the boundary. A larger repeat or a further search may find a weaker cut. Our energies of conducting compounds' boundaries have no lab check, as we found no usable measurement."], "members": [{"member": "IrAl", "r²SCAN": 1.548, "PBEsol": 1.489, "RPBE": 1.298}, {"member": "RhAl", "r²SCAN": 1.594, "PBEsol": 1.556, "RPBE": 1.346}], "agreement": {"margin": 0.02, "all methods": {"on_each_member's_sign": {"agree": 2, "disagree": 0}, "on_each_pair's_order": {"agree": 1, "disagree": 0}}, "PBEsol against r²SCAN": {"on_each_member's_sign": {"agree": 2, "disagree": 0}, "on_each_pair's_order": {"agree": 1, "disagree": 0}, "mean_difference": -0.0485, "mean_absolute_difference_as_percent_of_the_mean_size": 3.1, "mean_absolute_difference_in_changes_between_members_as_percent_of_their_mean_size": 45.7}, "RPBE against r²SCAN": {"on_each_member's_sign": {"agree": 2, "disagree": 0}, "on_each_pair's_order": {"agree": 1, "disagree": 0}, "mean_difference": -0.249, "mean_absolute_difference_as_percent_of_the_mean_size": 15.8, "mean_absolute_difference_in_changes_between_members_as_percent_of_their_mean_size": 4.3}}}, {"quantity": "the work of separation, in J/m²", "methods_and_checks": ["DFT at 0 K in the DFT code, on the lowest form that a search with potentials found, but for any that was set aside. r²SCAN relaxed it, and PBEsol and RPBE are single points, scaled to their own bulk volumes. The boundary has the crystal's own composition. The parted faces keep the boundary's repeat, with no larger reconstruction, and may keep part of the boundary. A larger repeat or a further search may find a weaker cut. Our energies of conducting compounds' boundaries have no lab check, as we found no usable measurement."], "members": [{"member": "IrAl", "r²SCAN": 3.31, "PBEsol": 3.5, "RPBE": 2.71}, {"member": "RhAl", "r²SCAN": 3.05, "PBEsol": 3.24, "RPBE": 2.46}], "agreement": {"margin": 0.04, "all methods": {"on_each_member's_sign": {"agree": 2, "disagree": 0}, "on_each_pair's_order": {"agree": 1, "disagree": 0}}, "PBEsol against r²SCAN": {"on_each_member's_sign": {"agree": 2, "disagree": 0}, "on_each_pair's_order": {"agree": 1, "disagree": 0}, "mean_difference": 0.19, "mean_absolute_difference_as_percent_of_the_mean_size": 6.0, "mean_absolute_difference_in_changes_between_members_as_percent_of_their_mean_size": 0.0}, "RPBE against r²SCAN": {"on_each_member's_sign": {"agree": 2, "disagree": 0}, "on_each_pair's_order": {"agree": 1, "disagree": 0}, "mean_difference": -0.595, "mean_absolute_difference_as_percent_of_the_mean_size": 18.7, "mean_absolute_difference_in_changes_between_members_as_percent_of_their_mean_size": 3.8}}}, {"quantity": "the excess volume, in Å³/Å²", "methods_and_checks": ["DFT at 0 K in the DFT code, on the lowest form that a search with potentials found, but for any that was set aside. r²SCAN relaxed it, and PBEsol and RPBE are single points, scaled to their own bulk volumes. The boundary has the crystal's own composition. The parted faces keep the boundary's repeat, with no larger reconstruction, and may keep part of the boundary. A larger repeat or a further search may find a weaker cut. Our energies of conducting compounds' boundaries have no lab check, as we found no usable measurement."], "members": [{"member": "IrAl", "r²SCAN": 0.44}, {"member": "RhAl", "r²SCAN": 0.41}]}]}